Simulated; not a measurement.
{"series": "The ideal strength of fluorite-type crystals in compression along [1 1 1]", "what_changes": "the crystal", "about": "These values are gathered from the members' own records, and the series may have further members that aren't given here. A pair of members is compared in the methods that have both. The methods disagree on it if two put it in opposite orders, each by more than any stated margin, and it's otherwise too close to tell if one is within that margin. Signs are counted likewise. A percentage is null where the mean size is within the margin. Agreement between methods doesn't show that they're right.", "quantities": [{"quantity": "the peak stress, in GPa", "methods_and_checks": ["The ideal strength is the first peak of the true stress against the engineering strain, along a path that keeps the cell's periodicity and the symmetry that the load leaves. It is an upper bound for a crystal with no defects, and real ones usually fail far below it. Each functional followed its own path in VASP 6.6.1 (a patched build). Values of this sort haven't been checked against measurements."], "members": [{"member": "fluorite-type CoSi2", "note": "In r²SCAN the path becomes unstable at about 6.2% strain and 19.6 GPa, which is 27% of its highest stress, by a soft phonon at q = (0.5, 0.5, 0.5). Beyond that the crystal would leave this path. It may fail there, or turn into a less symmetric form that carries more, which wasn't followed.", "r2SCAN": 72.2, "PBEsol": 57.8, "RPBE": 53.5}, {"member": "fluorite-type PtAl2", "note": "In r²SCAN the path becomes unstable at about 7.0% strain and 10.3 GPa, which is 31% of its highest stress, by a soft phonon at q = (0.5, 0.5, 0.5). Beyond that the crystal would leave this path. It may fail there, or turn into a less symmetric form that carries more, which wasn't followed. In PBEsol there is no peak. The stress hadn't clearly fallen at a strain of 30.0%, where the path was ended. Its highest was 40.6 GPa. In PBEsol the structure changes abruptly, or the stress dips, just past 22.0% strain and 26.1 GPa, so its highest stress may be another form's.", "r2SCAN": 32.8, "RPBE": 25.0}], "agreement": {"margin": 0.2, "all methods": {"on_each_member's_sign": {"agree": 2, "disagree": 0}, "on_each_pair's_order": {"agree": 1, "disagree": 0}}, "RPBE against r2SCAN": {"on_each_member's_sign": {"agree": 2, "disagree": 0}, "on_each_pair's_order": {"agree": 1, "disagree": 0}, "mean_difference": -13.2, "mean_absolute_difference_as_percent_of_the_mean_size": 25.2, "mean_absolute_difference_in_changes_between_members_as_percent_of_their_mean_size": 27.7}}}, {"quantity": "the strain at the peak, in per cent", "methods_and_checks": ["The ideal strength is the first peak of the true stress against the engineering strain, along a path that keeps the cell's periodicity and the symmetry that the load leaves. It is an upper bound for a crystal with no defects, and real ones usually fail far below it. Each functional followed its own path in VASP 6.6.1 (a patched build). Values of this sort haven't been checked against measurements."], "members": [{"member": "fluorite-type CoSi2", "note": "In r²SCAN the path becomes unstable at about 6.2% strain and 19.6 GPa, which is 27% of its highest stress, by a soft phonon at q = (0.5, 0.5, 0.5). Beyond that the crystal would leave this path. It may fail there, or turn into a less symmetric form that carries more, which wasn't followed.", "r2SCAN": 19.7, "PBEsol": 18.0, "RPBE": 18.0}, {"member": "fluorite-type PtAl2", "note": "In r²SCAN the path becomes unstable at about 7.0% strain and 10.3 GPa, which is 31% of its highest stress, by a soft phonon at q = (0.5, 0.5, 0.5). Beyond that the crystal would leave this path. It may fail there, or turn into a less symmetric form that carries more, which wasn't followed. In PBEsol there is no peak. The stress hadn't clearly fallen at a strain of 30.0%, where the path was ended. Its highest was 40.6 GPa. In PBEsol the structure changes abruptly, or the stress dips, just past 22.0% strain and 26.1 GPa, so its highest stress may be another form's.", "r2SCAN": 22.0, "RPBE": 22.0}], "agreement": {"margin": 2.0, "all methods": {"on_each_member's_sign": {"agree": 2, "disagree": 0}, "on_each_pair's_order": {"agree": 1, "disagree": 0}}, "RPBE against r2SCAN": {"on_each_member's_sign": {"agree": 2, "disagree": 0}, "on_each_pair's_order": {"agree": 1, "disagree": 0}, "mean_difference": -0.85, "mean_absolute_difference_as_percent_of_the_mean_size": 4.1, "mean_absolute_difference_in_changes_between_members_as_percent_of_their_mean_size": 73.9}}}]}